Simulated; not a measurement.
{"material": "P6₃/mmc Ti₂AlC(0001) on C2/c LaNbO₄(110)", "family": "metals on semiconductors and insulators", "design": {"substrate": "LaNbO4", "film": "Ti2AlC", "fit": 1}, "method": "One abrupt interface between two stoichiometric slabs in vacuum, at 0 K, with the film strained to the substrate. Indices are on the axes of each space group's standard setting. Each crystal was relaxed beforehand in r²SCAN+rVV10 in VASP. The learned potential PET-MAD ranked its faces and endings, and with D3 chose the arrangement, and but for magnetic metals and some other magnets set the film's thinning and inner displacements and each slab's far face, which DFT holds as they are. r²SCAN+rVV10 in our DFT code (PAW, 480 eV, dipole correction) relaxed up to 6 Å on each side of the interface, and the same atoms of each slab alone, for up to three pairs of endings. The values are those of the pair with the highest work of separation less the cost of its two cuts, which is the potential's less what the bare slabs gain in DFT. Band edges are those of the unstrained bulk crystals in HSE06, plus any spin–orbit shift from r²SCAN in VASP, lined up by the atoms' potentials in each slab's middle, and followed to the interface along any field there.", "check_against_measurements": {"summary": "The barriers were compared with published measurements on 249 pairs, whatever face was measured and with a pair's two barriers related by its measured gap, and were 0.45 eV off for electrons and 0.53 for holes (root mean square), with the largest misses on wide gaps. Their differences between two substrates under one metal beat predicting none, though for electrons only narrowly without the gaps of over 5 eV, but those between two metals on one substrate didn't: they were 0.44 eV off against 0.38, though 70% of those measured at 0.2 eV or more had the right sign. The works were compared with those of 62 pairs, mostly from liquid drops on ceramics or glass and then raised by 28% (the median by which the solid metals' calculated surface energies exceed their liquids' measured surface tensions), and were 0.76 J/m² too high on average, most of all on nitrides, SiC and diamond, and their differences were worse than predicting none (1.04 against 0.54 J/m²). The dipole is unchecked. Where two metals' barriers were calculated to differ by 0.65 eV or more, the measured difference was typically a third of that, so a ranking of metals is the calculation's, and may not hold in real contacts. The 25 electron barriers that were calculated at 0.6 eV or less, with 1.5 eV or more for holes, were 0.5 eV too low on average. About a fifth of the library was added after this comparison: most of its magnets, ordered alloys and semimetals, every crystal of over 24 atoms, and those with Pr, Nd or a noble gas. Eleven electron barriers with those metals, seven of them Cr's, were then 0.77 eV off, or 0.43 without Cr on BN, which was 2.2 eV too low. Three more were stopped unfinished.", "properties": {"electron barrier": {"bar": "missed, with an error in a change of substrate of 0.63 eV, against a bar of 0.40 and 1.31 for predicting no change", "least_change_taken_as_resolved": "0.65 eV"}, "hole barrier": {"bar": "missed, with an error in a change of substrate of 0.80 eV, against a bar of 0.40 and 1.71 for predicting no change", "least_change_taken_as_resolved": "0.8 eV"}}, "failed": {"a barrier's change between two metals on one substrate": "an error of 0.44 eV, against a bar of 0.40 and 0.38 for predicting no change", "work of separation": "an error in a change of 1.04 J/m², against a bar of 0.45 and 0.54 for predicting no change"}}, "known_limit": "Against measurements of liquid metals on crystals with a gap, this method's works of separation did worse than predicting no change. They are those of ideal, clean faces, and can be many times the measured ones, above all on diamond, SiC and nitrides. Our DFT code often warns that a k-mesh, which is shifted off Γ, lacks the crystal's symmetry. For 107 bulk crystals with that warning, the HSE06 gaps were within 0.1 eV of VASP's. Its effect on the slabs is untested.", "warnings": ["Nothing tests how far the two crystals would react in time, or whether this interface could be grown. Other faces, endings or oxygen contents can give very different values."], "caution": "Some of these results are doubtful; see the notes after them.", "substrate": {"formula": "LaNbO4", "space_group": "C2/c", "lattice_lengths_A": [7.321, 11.467, 5.193], "face": "(110)", "cells_in_the_ending": 1, "outer_planes_before_relaxing": "LaO, O at 0.5 Å, O at 0.8 Å, NbO at 1.4 Å", "on_the_relaxed_bare_face": "each element's outermost atom lies at a depth of 0.0 Å for O, 0.3 Å for La and 1.3 Å for Nb", "hse06_gap_eV": 5.26, "r2scan_rvv10_gap_without_spin_orbit_coupling_eV": 4.21, "spin_orbit_coupling_included": true, "bare_ionisation_energy_eV": 5.93, "bare_electron_affinity_eV": 0.67}, "film": {"formula": "Ti2AlC", "space_group": "P6_3/mmc", "lattice_lengths_A": [3.052, 3.052, 13.682], "face": "(0001)", "cells_in_the_ending": 1, "outer_planes_before_relaxing": "Ti, C at 1.1 Å, Ti at 2.3 Å", "on_the_relaxed_bare_face": "each element's outermost atom lies at a depth of 0.0 Å for Ti, 1.1 Å for C and 4.5 Å for Al", "note": "The lattice lengths are the unstrained crystal's, and the bare levels the strained film's.", "bare_work_function_eV": 4.8}, "fit": "8 cells of Ti₂AlC(0001) on 2 of LaNbO₄(110), with [1-100] along [001], in 66.1 Å² and 160 atoms; the film is strained by +4.8% and −2.2% in the plane and −0.5% along its normal", "values": {"electron_barrier_eV": 0.48, "hole_barrier_eV": 4.79, "work_of_separation_J_per_m2": 1.82, "shortest_distance_across_A": 1.98, "interface_dipole_eV": 3.66}, "standard_errors": {}, "definitions": {"electron_barrier_eV": "The substrate's conduction edge less the Fermi level.", "hole_barrier_eV": "The Fermi level less the substrate's valence edge.", "work_of_separation_J_per_m2": "The energy to part the interface into two relaxed slabs, with the film still strained.", "shortest_distance_across_A": "The shortest distance between an atom of the substrate and one of the film.", "interface_dipole_eV": "How far joining raises the film's levels against the substrate's, from where a common vacuum level puts them."}, "search": ["the learned potential PET-MAD, with D3's dispersion, relaxed 32 placings of 2 pairs of endings, and has a work of separation of 2.08 J/m² for this one", "LaNbO₄ ends, before relaxing and in one cell of its face, in LaO, O at 0.5 Å, O at 0.8 Å, NbO at 1.4 Å", "Ti₂AlC ends, before relaxing and in one cell of its face, in Ti, C at 1.1 Å, Ti at 2.3 Å"], "other_endings": ["in the same DFT with Ti₂AlC ending in Al, Ti at 2.3 Å, which ranks 0.97 J/m² behind: electron barrier 1.55 eV, hole barrier 3.71 eV, dipole +2.11 eV and work of separation 0.84 J/m², with a bare work function of 4.33 eV for Ti₂AlC and Al–O nearest across (its joined cell's furthest atom, of Al, moved 1.24 Å; less sure, for a rearranged joined cell)"], "bonding": "shortest distance across 1.98 Å (Ti–O, the film's atom first); contacts within 1.17 times their covalent radii and 0.7 Å of both atoms' shortest: Ti–O 18.1 per nm² at 1.98–2.42 Å, Ti–La 1.5 per nm² at 2.61 Å", "structure": {"cell_A": [[5.193, 0.0, 0.0], [0.408, 12.736, 0.0], [0.0, 0.0, 46.08]], "symbols": "La O O O Nb O O Nb O O O La La O O O Nb O O Nb O O O La La O O O Nb O O Nb O O O La La O O O Nb O O Nb O O O La La O O O Nb O O Nb O O O La La O O O Nb O O Nb O O O La La O O O Nb O O Nb O O O La La O O O Nb O O Nb O O O La Al Ti C Ti Al Ti C Ti Al Ti C Ti Al Ti C Ti Al Ti C Ti Al Ti C Ti Al Ti C Ti Al Ti C Ti Al Ti C Ti Al Ti C Ti Al Ti C Ti Al Ti C Ti Al Ti C Ti Al Ti C Ti Al Ti C Ti Al Ti C Ti", "substrate_atoms": 96, "positions_from_the_learned_potential_A": [[0.15, 4.52, 7.45], [4.1, 0.06, 7.12], [0.99, 2.34, 7.76], [3.65, 2.99, 8.05], [5.07, 0.95, 8.39], [4.02, 6.0, 8.7], [1.33, 4.52, 9.36], [2.54, 3.08, 9.57], [4.01, 1.13, 9.97], [1.48, 1.83, 10.52], [3.72, 3.81, 10.8], [5.11, 5.91, 10.92], [4.92, 2.21, 12.2], [1.14, 4.27, 12.28], [3.45, 6.26, 12.71], [3.25, 0.56, 13.03], [2.32, 4.96, 13.53], [3.5, 3.55, 13.77], [0.94, 2.14, 14.33], [2.11, 0.73, 14.56], [1.18, 5.13, 15.06], [3.78, 5.79, 15.39], [3.29, 1.42, 15.82], [4.71, 3.48, 15.89], [2.11, 6.16, 17.19], [0.73, 1.86, 17.27], [3.05, 3.85, 17.7], [0.45, 4.52, 18.02], [1.91, 2.55, 18.52], [3.09, 1.14, 18.76], [3.33, 6.1, 19.31], [4.51, 4.69, 19.55], [0.78, 2.71, 20.05], [3.37, 3.38, 20.38], [0.49, 5.38, 20.81], [4.27, 1.1, 20.98], [1.72, 3.69, 21.97], [2.93, 5.78, 22.47], [2.04, 1.29, 22.06], [4.97, 2.54, 23.17], [1.18, 0.99, 23.72], [4.28, 4.89, 24.52], [2.29, 2.83, 24.18], [4.09, 2.88, 25.08], [5.22, 1.2, 25.45], [3.0, 1.93, 26.52], [0.5, 3.58, 26.44], [1.56, 5.08, 24.94], [2.95, 10.89, 7.45], [1.71, 6.42, 7.12], [3.79, 8.71, 7.76], [1.26, 9.36, 8.05], [2.68, 7.32, 8.39], [1.62, 12.37, 8.7], [4.13, 10.89, 9.36], [5.34, 9.45, 9.57], [1.62, 7.5, 9.97], [4.28, 8.2, 10.52], [1.33, 10.18, 10.8], [2.72, 12.28, 10.92], [2.52, 8.57, 12.2], [3.94, 10.64, 12.28], [1.06, 12.63, 12.71], [0.86, 6.93, 13.03], [5.12, 11.33, 13.53], [1.1, 9.92, 13.77], [3.74, 8.51, 14.33], [4.92, 7.1, 14.56], [3.98, 11.49, 15.06], [1.39, 12.16, 15.39], [0.9, 7.79, 15.82], [2.32, 9.85, 15.89], [4.92, 12.53, 17.19], [3.53, 8.23, 17.27], [0.65, 10.22, 17.7], [3.25, 10.89, 18.02], [4.71, 8.92, 18.52], [0.7, 7.5, 18.76], [0.94, 12.47, 19.31], [2.11, 11.05, 19.55], [3.58, 9.08, 20.05], [0.98, 9.75, 20.38], [3.29, 11.74, 20.81], [1.98, 7.41, 20.94], [4.57, 10.18, 22.07], [5.42, 12.47, 23.0], [0.67, 7.1, 23.63], [3.37, 8.32, 22.76], [4.0, 6.75, 23.74], [2.62, 12.52, 24.65], [0.48, 9.78, 24.1], [1.46, 8.57, 25.23], [2.98, 7.07, 25.38], [0.6, 6.81, 26.38], [2.84, 9.82, 25.72], [4.69, 11.6, 25.27], [0.51, 3.55, 38.96], [4.91, 5.16, 36.73], [4.0, 3.57, 35.59], [0.55, 3.57, 34.45], [4.94, 5.17, 32.21], [0.54, 3.58, 29.96], [4.0, 3.56, 28.85], [4.94, 5.18, 27.64], [0.61, 6.74, 38.96], [5.01, 8.34, 36.73], [4.1, 6.75, 35.59], [0.65, 6.75, 34.45], [5.04, 8.35, 32.21], [0.63, 6.75, 29.95], [4.1, 6.75, 28.77], [5.11, 8.34, 27.63], [3.16, 5.14, 38.96], [2.37, 6.75, 36.73], [1.46, 5.16, 35.59], [3.19, 5.16, 34.45], [2.4, 6.76, 32.21], [3.19, 5.16, 29.91], [1.45, 5.17, 28.81], [2.32, 6.74, 27.64], [0.71, 9.92, 38.96], [5.12, 11.53, 36.73], [4.21, 9.93, 35.59], [0.75, 9.93, 34.45], [5.15, 11.54, 32.21], [0.76, 9.92, 29.98], [4.2, 9.91, 28.82], [5.12, 11.52, 27.9], [3.26, 8.33, 38.96], [2.47, 9.93, 36.73], [1.56, 8.34, 35.59], [3.3, 8.34, 34.45], [2.5, 9.95, 32.21], [3.32, 8.34, 29.91], [1.57, 8.34, 28.82], [2.45, 9.97, 27.64], [0.41, 0.37, 38.96], [4.81, 1.97, 36.73], [3.9, 0.38, 35.59], [0.44, 0.38, 34.45], [4.84, 1.99, 32.21], [0.45, 0.4, 29.98], [3.89, 0.4, 28.87], [4.79, 2.02, 27.62], [3.36, 11.51, 38.96], [2.16, 0.38, 36.73], [1.66, 11.53, 35.59], [3.4, 11.53, 34.45], [2.19, 0.39, 32.21], [3.39, 11.52, 29.99], [1.68, 11.55, 28.85], [2.21, 0.5, 27.71], [3.06, 1.96, 38.96], [2.26, 3.57, 36.73], [1.35, 1.97, 35.59], [3.09, 1.97, 34.45], [2.3, 3.58, 32.21], [3.1, 1.99, 30.0], [1.35, 1.96, 28.87], [2.24, 3.47, 27.67]], "relaxed_positions_A": [[0.15, 4.52, 7.45], [4.1, 0.06, 7.12], [0.99, 2.34, 7.76], [3.65, 2.99, 8.05], [5.07, 0.95, 8.39], [4.02, 6.0, 8.7], [1.33, 4.52, 9.36], [2.54, 3.08, 9.57], [4.01, 1.13, 9.97], [1.48, 1.83, 10.52], [3.72, 3.81, 10.8], [5.11, 5.91, 10.92], [4.92, 2.21, 12.2], [1.14, 4.27, 12.28], [3.45, 6.26, 12.71], [3.25, 0.56, 13.03], [2.32, 4.96, 13.53], [3.5, 3.55, 13.77], [0.94, 2.14, 14.33], [2.11, 0.73, 14.56], [1.18, 5.13, 15.06], [3.78, 5.79, 15.39], [3.29, 1.42, 15.82], [4.71, 3.48, 15.89], [2.11, 6.16, 17.19], [0.73, 1.86, 17.27], [3.05, 3.85, 17.7], [0.45, 4.52, 18.02], [1.91, 2.55, 18.52], [3.09, 1.14, 18.76], [3.33, 6.1, 19.31], [4.51, 4.69, 19.55], [0.78, 2.71, 20.05], [3.37, 3.38, 20.38], [0.49, 5.38, 20.81], [4.27, 1.1, 21.02], [1.73, 3.68, 22.01], [2.92, 5.77, 22.46], [2.07, 1.29, 22.05], [4.99, 2.54, 23.14], [1.19, 0.99, 23.73], [4.3, 4.91, 24.49], [2.3, 2.83, 24.21], [4.12, 2.9, 25.07], [5.21, 1.23, 25.43], [3.04, 1.99, 26.55], [0.46, 3.61, 26.46], [1.54, 5.11, 24.97], [2.95, 10.89, 7.45], [1.71, 6.42, 7.12], [3.79, 8.71, 7.76], [1.26, 9.36, 8.05], [2.68, 7.32, 8.39], [1.62, 12.37, 8.7], [4.13, 10.89, 9.36], [5.34, 9.45, 9.57], [1.62, 7.5, 9.97], [4.28, 8.2, 10.52], [1.33, 10.18, 10.8], [2.72, 12.28, 10.92], [2.52, 8.57, 12.2], [3.94, 10.64, 12.28], [1.06, 12.63, 12.71], [0.86, 6.93, 13.03], [5.12, 11.33, 13.53], [1.1, 9.92, 13.77], [3.74, 8.51, 14.33], [4.92, 7.1, 14.56], [3.98, 11.49, 15.06], [1.39, 12.16, 15.39], [0.9, 7.79, 15.82], [2.32, 9.85, 15.89], [4.92, 12.53, 17.19], [3.53, 8.23, 17.27], [0.65, 10.22, 17.7], [3.25, 10.89, 18.02], [4.71, 8.92, 18.52], [0.7, 7.5, 18.76], [0.94, 12.47, 19.31], [2.11, 11.05, 19.55], [3.58, 9.08, 20.05], [0.98, 9.75, 20.38], [3.29, 11.74, 20.81], [1.99, 7.4, 20.97], [4.58, 10.18, 22.12], [5.45, 12.46, 22.96], [0.65, 7.12, 23.56], [3.32, 8.33, 22.79], [4.0, 6.74, 23.73], [2.67, 12.54, 24.63], [0.49, 9.79, 24.13], [1.51, 8.59, 25.24], [2.99, 7.09, 25.37], [0.59, 6.9, 26.36], [2.87, 9.83, 25.72], [4.73, 11.62, 25.31], [0.54, 3.59, 38.99], [4.95, 5.19, 36.77], [4.04, 3.6, 35.62], [0.58, 3.6, 34.48], [4.98, 5.21, 32.24], [0.55, 3.6, 30.0], [4.01, 3.58, 28.85], [4.93, 5.18, 27.69], [0.65, 6.77, 38.99], [5.05, 8.38, 36.77], [4.14, 6.79, 35.62], [0.68, 6.78, 34.48], [5.08, 8.39, 32.24], [0.63, 6.77, 29.99], [4.09, 6.77, 28.79], [5.1, 8.33, 27.67], [3.19, 5.18, 38.99], [2.4, 6.78, 36.77], [1.49, 5.19, 35.62], [3.23, 5.19, 34.48], [2.43, 6.8, 32.24], [3.19, 5.18, 29.94], [1.45, 5.19, 28.82], [2.32, 6.78, 27.67], [0.75, 9.95, 38.99], [5.15, 11.56, 36.77], [4.24, 9.97, 35.62], [0.78, 9.97, 34.48], [5.18, 11.57, 32.24], [0.77, 9.93, 30.0], [4.21, 9.93, 28.85], [5.12, 11.53, 27.88], [3.29, 8.36, 38.99], [2.5, 9.97, 36.77], [1.59, 8.38, 35.62], [3.33, 8.38, 34.48], [2.53, 9.98, 32.24], [3.31, 8.36, 29.95], [1.56, 8.35, 28.86], [2.48, 9.99, 27.65], [0.44, 0.4, 38.99], [4.84, 2.01, 36.77], [3.93, 0.42, 35.62], [0.48, 0.42, 34.48], [4.87, 2.02, 32.24], [0.47, 0.43, 29.99], [3.9, 0.42, 28.91], [4.81, 2.02, 27.66], [3.4, 11.55, 38.99], [2.2, 0.42, 36.77], [1.7, 11.56, 35.62], [3.43, 11.56, 34.48], [2.23, 0.43, 32.24], [3.39, 11.54, 30.02], [1.69, 11.57, 28.86], [2.27, 0.5, 27.7], [3.09, 1.99, 38.99], [2.3, 3.6, 36.77], [1.39, 2.01, 35.62], [3.13, 2.01, 34.48], [2.33, 3.61, 32.24], [3.11, 2.02, 30.03], [1.37, 1.99, 28.87], [2.22, 3.49, 27.7]], "largest_force_eV_per_A": 0.04}, "notes_on_the_results": {"warnings": ["The joined cell has rearranged, moving an atom of O in LaNbO₄ by 1.6 Å, and another search could end elsewhere."]}, "run_times": ["structure search with the learned potential PET-MAD and D3 (160 atoms): 450 s on 16 vCPUs (AMD EPYC).", "r²SCAN+rVV10 potentials and edges of a bulk crystal in our DFT code (12 atoms): 7 s on 16 vCPUs (AMD EPYC).", "HSE06 band edges of a bulk crystal in our DFT code (12 atoms): 18 s on 16 vCPUs (Intel Xeon).", "r²SCAN+rVV10 relaxation of a slab in our DFT code, 5 runs (64 to 160 atoms): 50 to 1,088 s each on 16 vCPUs (Intel Xeon).", "r²SCAN+rVV10 single point of a slab in our DFT code, 2 runs (160 atoms): 172 to 293 s each on 60 vCPUs (Intel Xeon).", "r²SCAN+rVV10 single point of a slab in our DFT code, 3 runs (64 to 96 atoms): 31 to 131 s each on 16 vCPUs (Intel Xeon)."]}